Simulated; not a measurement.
{"material": "Pm-3m MgAu(110) on Fd-3m Co₃O₄(110)", "family": "metals on semiconductors and insulators", "design": {"substrate": "Co3O4", "film": "MgAu", "fit": 1}, "method": "One abrupt interface between two stoichiometric slabs in vacuum, at 0 K, with the film strained to the substrate. Indices are on the axes of each space group's standard setting. Each crystal was relaxed beforehand in r²SCAN+rVV10 in VASP. The learned potential PET-MAD ranked its faces and endings, and with D3 chose the arrangement, and but for magnetic metals and some other magnets set the film's thinning and inner displacements and each slab's far face, which DFT holds as they are. r²SCAN+rVV10 in our DFT code (PAW, 480 eV, dipole correction) relaxed up to 6 Å on each side of the interface, and the same atoms of each slab alone, for up to three pairs of endings. The values are those of the pair with the highest work of separation less the cost of its two cuts, which is the potential's less what the bare slabs gain in DFT. Band edges are those of the unstrained bulk crystals in HSE06, plus any spin–orbit shift from r²SCAN in VASP, lined up by the atoms' potentials in each slab's middle, and followed to the interface along any field there.", "check_against_measurements": {"summary": "The barriers were compared with published measurements on 249 pairs, whatever face was measured and with a pair's two barriers related by its measured gap, and were 0.45 eV off for electrons and 0.53 for holes (root mean square), with the largest misses on wide gaps. Their differences between two substrates under one metal beat predicting none, though for electrons only narrowly without the gaps of over 5 eV, but those between two metals on one substrate didn't: they were 0.44 eV off against 0.38, though 70% of those measured at 0.2 eV or more had the right sign. The works were compared with those of 62 pairs, mostly from liquid drops on ceramics or glass and then raised by 28% (the median by which the solid metals' calculated surface energies exceed their liquids' measured surface tensions), and were 0.76 J/m² too high on average, most of all on nitrides, SiC and diamond, and their differences were worse than predicting none (1.04 against 0.54 J/m²). The dipole is unchecked. Where two metals' barriers were calculated to differ by 0.65 eV or more, the measured difference was typically a third of that, so a ranking of metals is the calculation's, and may not hold in real contacts. The 25 electron barriers that were calculated at 0.6 eV or less, with 1.5 eV or more for holes, were 0.5 eV too low on average. About a fifth of the library was added after this comparison: most of its magnets, ordered alloys and semimetals, every crystal of over 24 atoms, and those with Pr, Nd or a noble gas. Eleven electron barriers with those metals, seven of them Cr's, were then 0.77 eV off, or 0.43 without Cr on BN, which was 2.2 eV too low. Three more were stopped unfinished.", "properties": {"electron barrier": {"bar": "missed, with an error in a change of substrate of 0.63 eV, against a bar of 0.40 and 1.31 for predicting no change", "least_change_taken_as_resolved": "0.65 eV"}, "hole barrier": {"bar": "missed, with an error in a change of substrate of 0.80 eV, against a bar of 0.40 and 1.71 for predicting no change", "least_change_taken_as_resolved": "0.8 eV"}}, "failed": {"a barrier's change between two metals on one substrate": "an error of 0.44 eV, against a bar of 0.40 and 0.38 for predicting no change", "work of separation": "an error in a change of 1.04 J/m², against a bar of 0.45 and 0.54 for predicting no change"}}, "known_limit": "Against measurements of liquid metals on crystals with a gap, this method's works of separation did worse than predicting no change. They are those of ideal, clean faces, and can be many times the measured ones, above all on diamond, SiC and nitrides. Our DFT code often warns that a k-mesh, which is shifted off Γ, lacks the crystal's symmetry. For 107 bulk crystals with that warning, the HSE06 gaps were within 0.1 eV of VASP's. Its effect on the slabs is untested.", "warnings": ["HSE06 can miss a magnet's gap by over 1 eV. It makes those of iron(III)'s and chromium(III)'s oxides too wide, and those of manganese(II)'s compounds too narrow.", "Nothing tests how far the two crystals would react in time, or whether this interface could be grown. Other faces, endings or oxygen contents can give very different values."], "caution": "Some of these results are doubtful; see the notes after them.", "substrate": {"formula": "Co3O4", "space_group": "Fd-3m", "lattice_lengths_A": [8.024, 8.024, 8.024], "face": "(110)", "cells_in_the_ending": 1, "outer_planes_before_relaxing": "CoO₂, Co₄O₄ at 1.6 Å, Co₂O₄ at 3.0 Å (the cut goes through a plane of Co₂O₄, and leaves it partly filled, with CoO₂)", "on_the_relaxed_bare_face": "each element's outermost atom lies at a depth of 0.0 Å for O and 0.2 Å for Co", "space_group_note": "The group is that without the spins. The cell was relaxed in a magnetic order of lower symmetry.", "hse06_gap_eV": 3.2, "r2scan_rvv10_gap_without_spin_orbit_coupling_eV": 1.04, "spin_orbit_coupling_included": false, "bare_ionisation_energy_eV": 7.04, "bare_electron_affinity_eV": 3.84}, "film": {"formula": "MgAu", "space_group": "Pm-3m", "lattice_lengths_A": [3.253, 3.253, 3.253], "face": "(110)", "cells_in_the_ending": 1, "outer_planes_before_relaxing": "MgAu, MgAu at 2.3 Å", "on_the_relaxed_bare_face": "each element's outermost atom lies at a depth of 0.0 Å for Mg and 0.2 Å for Au", "note": "The lattice lengths are the unstrained crystal's, and the bare levels the strained film's.", "bare_work_function_eV": 4.13}, "fit": "3 cells of MgAu(110) on 1 of Co₃O₄(110), with [1-11] along [1-10], in 45.5 Å² and 142 atoms; the film is strained by +0.7% and +0.7% in the plane and −0.3% along its normal", "values": {"electron_barrier_eV": 1.36, "hole_barrier_eV": 1.84, "work_of_separation_J_per_m2": 2.38, "shortest_distance_across_A": 1.91, "interface_dipole_eV": -1.07}, "standard_errors": {}, "definitions": {"electron_barrier_eV": "The substrate's conduction edge less the Fermi level.", "hole_barrier_eV": "The Fermi level less the substrate's valence edge.", "work_of_separation_J_per_m2": "The energy to part the interface into two relaxed slabs, with the film still strained.", "shortest_distance_across_A": "The shortest distance between an atom of the substrate and one of the film.", "interface_dipole_eV": "How far joining raises the film's levels against the substrate's, from where a common vacuum level puts them."}, "search": ["the learned potential PET-MAD, with D3's dispersion, relaxed 32 placings, and has a work of separation of 2.51 J/m² for this one", "Co₃O₄ ends, before relaxing and in one cell of its face, in CoO₂, Co₄O₄ at 1.6 Å, Co₂O₄ at 3.0 Å (the cut goes through a plane of Co₂O₄, and leaves it partly filled, with CoO₂)", "MgAu ends, before relaxing and in one cell of its face, in MgAu, MgAu at 2.3 Å", "the potential has no spin, and was given Ni in place of Co", "in the search, magnetic Co₃O₄ kept its bulk's structure throughout"], "other_endings": [], "bonding": "shortest distance across 1.91 Å (Mg–O, the film's atom first); contacts within 1.17 times their covalent radii and 0.7 Å of both atoms' shortest: Mg–O 11.0 per nm² at 1.91–2.07 Å, Au–Co 4.4 per nm² at 2.64–2.99 Å", "magnetism": ["bulk Co₃O₄ is antiferromagnetic, with 2.5 µB on Co, which came lowest from 2 collinear starts in VASP's r²SCAN before it was relaxed, by 16 meV for each magnetic atom; longer and non-collinear orders weren't tried, and the real crystal's may differ", "in our DFT code's spheres, which differ from VASP's, its magnetic atoms nearest the interface have 2.3 µB on Co, against 2.2 to 2.3 µB on Co at the bare face; inside the slab they have 2.3 µB on Co", "Co₃O₄'s cells are counted as magnetic ones, and its slab's moments needn't cancel", "with spins started as in the bulk, the joined cell has 7.1 µB, and its parts 4.0"], "moments_of_the_structures_atoms_bohr_magnetons": [0.51, 2.57, 0.15, 2.6, -2.31, -0.2, -0.2, 0.06, 0.22, 0.06, 0.22, -0.09, 0.08, 0.09, -0.01, 0.07, -0.05, 2.33, -2.32, 0.0, 0.0, -0.05, 0.05, -0.05, 0.05, -0.05, 0.05, 0.0, -0.0, 0.05, -0.05, 2.33, -2.33, 0.0, 0.0, -0.05, 0.05, -0.05, 0.05, -0.05, 0.05, 0.0, 0.0, 0.05, -0.05, 2.33, -2.33, 0.0, 0.0, -0.05, 0.05, -0.05, 0.05, -0.05, 0.05, 0.0, 0.0, 0.05, -0.05, 2.33, -2.33, 0.0, 0.0, -0.05, 0.05, -0.05, 0.05, -0.05, 0.05, -0.0, -0.0, 0.05, -0.05, 2.33, -2.33, 0.0, 0.0, -0.05, 0.05, -0.05, 0.05, -0.05, 0.05, 0.0, 0.0, 0.05, -0.05, 2.32, -2.33, -0.0, -0.0, -0.05, 0.05, -0.05, 0.05, -0.06, 0.05, 0.02, 0.01, 0.03, -0.01, 2.34, -2.28, 0.39, 0.06, 0.02, 0.07, 0.01, 0.06, 0.02, 2.1, 0.02, 0.0, 0.0, 0.0, 0.0, -0.0, 0.0, -0.01, 0.0, -0.0, 0.02, -0.0, 0.0, 0.0, 0.0, 0.0, 0.0, -0.0, -0.0, 0.0, 0.0, 0.0, 0.0, 0.0, 0.0, 0.0, 0.0, 0.0, 0.01, -0.0, 0.0], "structure": {"cell_A": [[5.674, 0.0, 0.0], [0.0, 8.024, 0.0], [0.0, 0.0, 48.0]], "symbols": "O Co O Co Co Co Co O O O O O O Co Co O O Co Co Co Co O O O O O O Co Co O O Co Co Co Co O O O O O O Co Co O O Co Co Co Co O O O O O O Co Co O O Co Co Co Co O O O O O O Co Co O O Co Co Co Co O O O O O O Co Co O O Co Co Co Co O O O O O O Co Co O O Co Co Co Co O O O O O Co O Mg Au Mg Au Mg Au Mg Au Mg Au Mg Au Mg Au Mg Au Mg Au Mg Au Mg Au Mg Au Mg Au Mg Au Mg Au", "substrate_atoms": 112, "positions_from_the_learned_potential_A": [[0.0, 0.9, 7.22], [0.0, 7.02, 7.37], [0.0, 5.12, 7.51], [0.0, 2.01, 8.78], [2.84, 0.0, 8.78], [4.26, 5.01, 8.78], [1.42, 5.01, 8.78], [1.27, 6.92, 8.78], [1.56, 3.11, 8.78], [4.4, 6.92, 8.78], [4.11, 3.11, 8.78], [0.0, 5.12, 10.06], [2.84, 4.91, 10.06], [2.84, 3.01, 10.2], [0.0, 7.02, 10.2], [0.0, 0.9, 10.35], [2.84, 1.11, 10.35], [2.84, 6.02, 11.62], [0.0, 4.01, 11.62], [1.42, 1.0, 11.62], [4.26, 1.0, 11.62], [4.11, 2.91, 11.62], [4.4, 7.12, 11.62], [1.56, 2.91, 11.62], [1.27, 7.12, 11.62], [2.84, 1.11, 12.89], [0.0, 0.9, 12.89], [5.67, 7.02, 13.04], [2.84, 3.01, 13.04], [2.84, 4.91, 13.19], [0.0, 5.12, 13.19], [0.0, 2.01, 14.46], [2.84, 0.0, 14.46], [4.26, 5.01, 14.46], [1.42, 5.01, 14.46], [1.27, 6.92, 14.46], [1.56, 3.11, 14.46], [4.4, 6.92, 14.46], [4.11, 3.11, 14.46], [5.67, 5.12, 15.73], [2.84, 4.91, 15.73], [2.84, 3.01, 15.88], [5.67, 7.02, 15.88], [0.0, 0.9, 16.02], [2.84, 1.11, 16.02], [2.84, 6.02, 17.29], [5.67, 4.01, 17.29], [1.42, 1.0, 17.29], [4.26, 1.0, 17.29], [4.11, 2.91, 17.29], [4.4, 7.12, 17.29], [1.56, 2.91, 17.29], [1.27, 7.12, 17.29], [2.84, 1.11, 18.57], [5.67, 0.9, 18.57], [0.0, 7.02, 18.71], [2.84, 3.01, 18.71], [2.84, 4.91, 18.86], [5.67, 5.12, 18.86], [5.67, 2.01, 20.13], [2.84, 0.0, 20.13], [4.26, 5.01, 20.13], [1.42, 5.01, 20.13], [1.27, 6.92, 20.13], [1.56, 3.11, 20.13], [4.4, 6.92, 20.13], [4.11, 3.11, 20.13], [0.0, 5.12, 21.4], [2.84, 4.91, 21.4], [2.84, 3.01, 21.55], [0.0, 7.02, 21.55], [5.67, 0.9, 21.7], [2.84, 1.11, 21.7], [2.84, 6.02, 22.97], [0.0, 4.01, 22.97], [1.42, 1.0, 22.97], [4.26, 1.0, 22.97], [4.11, 2.91, 22.97], [4.4, 7.12, 22.97], [1.56, 2.91, 22.97], [1.27, 7.12, 22.97], [2.84, 1.11, 24.24], [0.0, 0.9, 24.24], [0.0, 7.02, 24.39], [2.84, 3.01, 24.39], [2.84, 4.91, 24.53], [0.0, 5.12, 24.53], [0.0, 2.01, 25.81], [2.84, 0.0, 25.81], [4.26, 5.01, 25.81], [1.42, 5.01, 25.81], [1.27, 6.92, 25.81], [1.56, 3.11, 25.81], [4.4, 6.92, 25.81], [4.11, 3.11, 25.81], [0.0, 5.12, 27.08], [2.84, 4.91, 27.08], [2.84, 3.01, 27.22], [0.0, 7.02, 27.22], [0.0, 0.9, 27.37], [2.84, 1.11, 27.37], [2.84, 6.02, 28.64], [0.0, 4.01, 28.64], [1.42, 1.0, 28.64], [4.26, 1.0, 28.64], [4.11, 2.91, 28.64], [4.4, 7.12, 28.64], [1.56, 2.91, 28.64], [1.27, 7.12, 28.64], [2.84, 1.11, 29.91], [2.84, 3.01, 30.06], [2.84, 4.91, 30.21], [3.36, 4.46, 40.78], [0.52, 4.46, 40.63], [5.25, 3.12, 38.44], [4.31, 5.8, 38.44], [3.36, 4.46, 36.16], [0.53, 4.46, 36.16], [5.41, 3.11, 33.9], [4.25, 5.87, 34.02], [3.92, 4.57, 31.75], [0.79, 4.25, 31.44], [5.25, 7.14, 40.78], [2.42, 7.14, 40.63], [1.47, 5.8, 38.44], [0.52, 0.45, 38.44], [5.25, 7.13, 36.16], [2.42, 7.13, 36.16], [1.37, 5.7, 33.84], [0.44, 0.34, 33.77], [0.02, 6.71, 30.13], [2.48, 6.98, 31.87], [1.47, 1.79, 40.78], [4.31, 1.79, 40.63], [3.36, 0.45, 38.44], [2.42, 3.12, 38.44], [1.47, 1.79, 36.16], [4.31, 1.79, 36.16], [3.34, 0.47, 33.89], [2.54, 3.12, 33.74], [1.55, 1.42, 31.5], [4.55, 1.82, 31.79]], "relaxed_positions_A": [[0.0, 0.9, 7.22], [0.0, 7.02, 7.37], [0.0, 5.12, 7.51], [0.0, 2.01, 8.78], [2.84, 0.0, 8.78], [4.26, 5.01, 8.78], [1.42, 5.01, 8.78], [1.27, 6.92, 8.78], [1.56, 3.11, 8.78], [4.4, 6.92, 8.78], [4.11, 3.11, 8.78], [0.0, 5.12, 10.06], [2.84, 4.91, 10.06], [2.84, 3.01, 10.2], [0.0, 7.02, 10.2], [0.0, 0.9, 10.35], [2.84, 1.11, 10.35], [2.84, 6.02, 11.62], [0.0, 4.01, 11.62], [1.42, 1.0, 11.62], [4.26, 1.0, 11.62], [4.11, 2.91, 11.62], [4.4, 7.12, 11.62], [1.56, 2.91, 11.62], [1.27, 7.12, 11.62], [2.84, 1.11, 12.89], [0.0, 0.9, 12.89], [5.67, 7.02, 13.04], [2.84, 3.01, 13.04], [2.84, 4.91, 13.19], [0.0, 5.12, 13.19], [0.0, 2.01, 14.46], [2.84, 0.0, 14.46], [4.26, 5.01, 14.46], [1.42, 5.01, 14.46], [1.27, 6.92, 14.46], [1.56, 3.11, 14.46], [4.4, 6.92, 14.46], [4.11, 3.11, 14.46], [5.67, 5.12, 15.73], [2.84, 4.91, 15.73], [2.84, 3.01, 15.88], [5.67, 7.02, 15.88], [0.0, 0.9, 16.02], [2.84, 1.11, 16.02], [2.84, 6.02, 17.29], [5.67, 4.01, 17.29], [1.42, 1.0, 17.29], [4.26, 1.0, 17.29], [4.11, 2.91, 17.29], [4.4, 7.12, 17.29], [1.56, 2.91, 17.29], [1.27, 7.12, 17.29], [2.84, 1.11, 18.57], [5.67, 0.9, 18.57], [0.0, 7.02, 18.71], [2.84, 3.01, 18.71], [2.84, 4.91, 18.86], [5.67, 5.12, 18.86], [5.67, 2.01, 20.13], [2.84, 0.0, 20.13], [4.26, 5.01, 20.13], [1.42, 5.01, 20.13], [1.27, 6.92, 20.13], [1.56, 3.11, 20.13], [4.4, 6.92, 20.13], [4.11, 3.11, 20.13], [0.0, 5.12, 21.4], [2.84, 4.91, 21.4], [2.84, 3.01, 21.55], [0.0, 7.02, 21.55], [5.67, 0.9, 21.7], [2.84, 1.11, 21.7], [2.84, 6.02, 22.97], [0.0, 4.01, 22.97], [1.42, 1.0, 22.97], [4.26, 1.0, 22.97], [4.11, 2.91, 22.97], [4.4, 7.12, 22.97], [1.56, 2.91, 22.97], [1.27, 7.12, 22.97], [2.84, 1.11, 24.24], [0.0, 0.9, 24.24], [0.0, 7.02, 24.39], [2.84, 3.01, 24.39], [2.84, 4.91, 24.53], [0.0, 5.12, 24.53], [-0.0, 1.99, 25.84], [2.84, -0.02, 25.78], [4.26, 5.01, 25.81], [1.41, 5.01, 25.81], [1.26, 6.91, 25.82], [1.54, 3.11, 25.78], [4.42, 6.91, 25.81], [4.12, 3.11, 25.77], [0.0, 5.12, 27.1], [2.84, 4.88, 27.07], [2.84, 2.99, 27.16], [-0.02, 7.02, 27.25], [-0.02, 0.89, 27.4], [2.83, 1.11, 27.33], [2.82, 6.11, 28.7], [-0.02, 4.02, 28.77], [1.38, 0.99, 28.66], [4.25, 1.02, 28.65], [4.19, 2.86, 28.47], [4.36, 7.19, 28.62], [1.48, 2.88, 28.55], [1.23, 7.11, 28.71], [2.8, 1.03, 29.9], [2.8, 3.69, 29.58], [4.38, 4.97, 29.95], [3.77, 4.41, 40.75], [0.93, 4.41, 40.59], [5.66, 3.07, 38.41], [4.71, 5.74, 38.41], [3.77, 4.41, 36.13], [0.93, 4.41, 36.13], [5.71, 3.04, 33.81], [4.74, 5.83, 33.91], [4.04, 4.5, 31.79], [1.23, 4.43, 31.56], [5.66, 7.09, 40.75], [2.82, 7.08, 40.59], [1.88, 5.75, 38.41], [0.93, 0.4, 38.41], [5.66, 7.08, 36.13], [2.82, 7.08, 36.13], [1.84, 5.71, 33.89], [0.86, 0.33, 33.73], [-0.13, 6.67, 30.12], [2.59, 6.99, 31.72], [1.87, 1.74, 40.75], [4.71, 1.74, 40.59], [3.77, 0.4, 38.41], [2.82, 3.07, 38.41], [1.88, 1.73, 36.13], [4.71, 1.73, 36.13], [3.75, 0.4, 33.76], [2.87, 3.02, 33.79], [1.91, 1.69, 31.46], [4.93, 1.65, 31.49]], "largest_force_eV_per_A": 0.621}, "notes_on_the_results": {"warnings": ["Alone, the slab of Co₃O₄ has states deep in its gap, as a face that isn't fully reconstructed does. Its bare levels, the dipole and the work may therefore be far from a real surface's, and so may the line-up where the crystals hardly bond.", "The joined cell has rearranged, moving an atom of O in Co₃O₄ by 1.6 Å and an atom of Mg in MgAu by 1.5 Å, and another search could end elsewhere.", "Relaxation hadn't settled in the joined cell (0.62 eV/Å)."]}, "run_times": ["structure search with the learned potential PET-MAD and D3 (142 atoms): 218 s on 16 vCPUs (AMD EPYC).", "r²SCAN+rVV10 potentials and edges of a bulk crystal in our DFT code (14 atoms): 15 s on 16 vCPUs (AMD EPYC).", "HSE06 band edges of a bulk crystal in our DFT code (14 atoms): 31 s on 16 vCPUs (AMD EPYC).", "r²SCAN+rVV10 relaxation of a slab in our DFT code, 6 runs (30 to 142 atoms): 23 to 5,754 s each on 16 vCPUs (AMD EPYC, Intel Xeon).", "r²SCAN+rVV10 single point of a slab in our DFT code, 2 runs (112 to 142 atoms): 361 to 2,013 s each on 60 vCPUs (AMD EPYC, Intel Xeon).", "r²SCAN+rVV10 single point of a slab in our DFT code (30 atoms): 33 s on 16 vCPUs (AMD EPYC)."]}